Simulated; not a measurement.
{"property": "how strain changes a point defect's energies", "host": "zinc-blende GaAs", "formula": "GaAs", "defect": "Cu on a site of Ga paired with O on a site of As", "symbol": "Cu_Ga–O_As", "method": "Plane-wave PAW DFT, in a supercell of 256 sites with one k-point away from Γ, Gaussian smearing of 0.01 eV and no symmetry, at 0 K and without vibrations, dispersion or spin–orbit coupling. Each charge starts from its own lowest site, structure and spin, which a search of many sites, rebonded shapes and random moves had found in r²SCAN and HSE06, without strain and with an older build. HSE06 relaxed the atoms to 0.005 eV/Å without strain, and to 0.01 at each strain of the series. DD-r²SCAN and r²SCAN each moved the atoms again, without strain. Each method has its own lattice and elastic constants, and its cutoff's middle is 510 eV in HSE06, 570 eV in DD-r²SCAN and 570 eV in r²SCAN. DD-r²SCAN is a dielectric-dependent global hybrid on r²SCAN, whose 8.6% of exact exchange is the inverse of r²SCAN's optical permittivity. G₀W₀ gives only the slope of the host's gap, on r²SCAN's orbitals and lattice and among 6×6×6 k-points, and warned that its gap or screening isn't converged. Each relaxed cell was searched for lower electronic states, with an open shell's net spin held. A strained one starts from the unstrained structure and magnetic order, so another form may come lower under strain. Dipoles come from the stress less the perfect supercell's, averaged over the defect's own symmetry. Charged formation energies have Kumagai and Oba's correction, with r²SCAN's static permittivity and its slope in the strain. Their dipoles take the band edge's own slope, in place of the program's estimated offset.", "known_error": "Against measurements, and as a share of their mean size, HSE06 missed the volumes of 12 dopants in Si, Ge, GaAs and diamond by 20% on average, the pressure shifts of 16 levels in Si, Ge, GaAs and InP by 19%, and the traceless dipoles of 6 defects in Si and diamond by 26%, with every clear sign right. Most of those levels' shifts are largely the band's own. No other host was checked, and so no oxide or nitride.", "definitions": "Strain and stress are positive in tension. The conventional cell's a lies along x and its b in the plane of x and y, and tensors are listed as xx, yy, zz, yz, xz and xy. The elastic dipole is minus the formation energy's slope in the strain, with the atoms' chemical potentials fixed. The relaxation volume is that energy's slope in the pressure, where 1 Å³ is 6.24 meV/GPa. It's the crystal's change of volume at a fixed number of sites. An atom's listed neighbours are only its nearest, and may leave out bonds that are over about a tenth longer. A charged defect's values depend on where its electrons go, and have the Fermi level tied to the valence band's top unless they name the conduction band. Where a strain splits either edge, dipoles and slopes take its mean, while the series takes the highest valence state and the lowest conduction one. Under biaxial strain the crystal is a film on the named plane with a free face, and under uniaxial stress a bar along the named direction with free sides, both by linear elasticity. Slopes are for the printed orientation under each equivalent plane or direction. The series takes at each sign the one that lowers the energy most, as if the defect could turn. Each charge is oriented and turned by itself, so the difference of two charges' printed slopes needn't be a level's.", "notes": [], "host_crystal": {"space_group": "F-43m", "a_b_c_Å": {"HSE06": [5.683, 5.683, 5.683], "DD-r²SCAN": [5.658, 5.658, 5.658], "r²SCAN": [5.668, 5.668, 5.668]}, "volume_per_atom_Å3": {"HSE06": 22.95, "DD-r²SCAN": 22.64, "r²SCAN": 22.76}, "bulk_modulus_GPa": {"HSE06": 72, "DD-r²SCAN": 75, "r²SCAN": 72}, "elastic_constants_in_HSE06_GPa": {"C11": 117, "C12": 50, "C44": 60}, "band_gap_eV": {"HSE06": 1.29, "DD-r²SCAN": 1.4, "r²SCAN": 0.96}, "gap_under_pressure_meV_per_GPa": {"HSE06": 118.0, "DD-r²SCAN": 113.3, "r²SCAN": 110.7, "G₀W₀": 123.9}, "dipole_to_add_per_unit_charge_for_the_conduction_band_in_HSE06_eV": [8.5, 8.5, 8.5, 0.0, 0.0, 0.0]}, "states": [{"charge": 0, "net_spin_μB": 1, "structure_in_HSE06": {"point_group_within_0.04_Å": "m", "in_words": "One Cu has 3 As at 2.31 to 2.38 Å, and lies 0.43 Å from a site of Ga, which in the perfect crystal has 4 neighbours at a mean 2.46 Å. One O has 3 Ga at 2.00 Å, and lies 0.57 Å from a site of As, which in the perfect crystal has 4 neighbours at a mean 2.46 Å. The host's other largest moves are Ga by 0.34 Å, Ga by 0.34 Å and Ga by 0.34 Å. The largest moments, in μB, are 0.24 on Cu and 0.19 on As.", "nearest_atoms_Å": ["O 1.04 0.98 -0.98", "Cu -1.04 -0.98 0.98", "Ga -0.42 1.95 -1.95", "Ga 2.00 1.95 0.48", "Ga 2.00 -0.48 -1.95", "As -2.08 -2.26 -0.64", "As -2.08 0.64 2.26", "As 0.64 -2.18 2.18"]}, "Bader_charges_and_volumes_in_HSE06": "Cu +0.26 e and 19.1 Å³; O -1.31 e and 17.4 Å³; the perfect host's As -0.81 e and 29.4 Å³; the perfect host's Ga +0.81 e and 16.5 Å³", "elastic_dipole_eV": {"HSE06": [-10.8, -7.9, -7.9, -1.6, -5.0, 5.0], "DD-r²SCAN": [-11.2, -8.4, -8.4, -1.6, -4.9, 4.9], "r²SCAN": [-10.9, -8.2, -8.2, -1.5, -4.7, 4.7]}, "relaxation_volume_Å3": {"HSE06": -19.7, "DD-r²SCAN": -19.9, "r²SCAN": -20.2}, "slopes_of_the_formation_energy": {"meV_per_%_of_biaxial_strain": {"(0 0 1), (0 1 0)": {"HSE06": 120, "DD-r²SCAN": 124, "r²SCAN": 121}, "(1 0 0)": {"HSE06": 66, "DD-r²SCAN": 71, "r²SCAN": 71}}, "meV_per_%_of_strain_under_uniaxial_stress": {"[1 1 0], [1 0 -1]": {"HSE06": 7, "DD-r²SCAN": 11, "r²SCAN": 11}, "[1 -1 0], [1 0 1]": {"HSE06": 110, "DD-r²SCAN": 111, "r²SCAN": 108}, "[0 1 1]": {"HSE06": 49, "DD-r²SCAN": 51, "r²SCAN": 50}, "[0 1 -1]": {"HSE06": 16, "DD-r²SCAN": 19, "r²SCAN": 20}}}}, {"charge": -1, "net_spin_μB": 0, "structure_in_HSE06": {"point_group_within_0.04_Å": "3m", "in_words": "One Cu has 3 As at 2.32 Å, and lies 0.39 Å from a site of Ga, which in the perfect crystal has 4 neighbours at a mean 2.46 Å. One O has 3 Ga at 2.00 Å, and lies 0.57 Å from a site of As, which in the perfect crystal has 4 neighbours at a mean 2.46 Å. The host's other largest moves are Ga by 0.34 Å, Ga by 0.34 Å and Ga by 0.34 Å.", "nearest_atoms_Å": ["Cu -0.99 0.99 -0.99", "O 0.99 -0.99 0.99", "Ga -0.48 -1.95 1.95", "Ga 1.95 0.48 1.95", "Ga 1.95 -1.95 -0.48", "As -2.16 -0.64 -2.16", "As 0.64 2.16 -2.16", "As -2.16 2.16 0.64"]}, "Bader_charges_and_volumes_in_HSE06": "Cu +0.19 e and 19.0 Å³; O -1.31 e and 17.3 Å³", "elastic_dipole_eV": {"HSE06": [-9.0, -9.0, -9.0, -2.5, 2.5, -2.5], "DD-r²SCAN": [-9.6, -9.6, -9.6, -2.4, 2.4, -2.4], "r²SCAN": [-9.4, -9.4, -9.4, -2.3, 2.3, -2.3]}, "relaxation_volume_Å3": {"HSE06": -20.1, "DD-r²SCAN": -20.6, "r²SCAN": -20.7}, "relaxation_volume_with_the_Fermi_level_at_the_conduction_band_Å3": {"HSE06": -39.0, "DD-r²SCAN": -38.7, "r²SCAN": -38.5}, "slopes_of_the_formation_energy": {"meV_per_%_of_biaxial_strain": {"(0 0 1), (0 1 0), (1 0 0)": {"HSE06": 104, "DD-r²SCAN": 110, "r²SCAN": 107}}, "meV_per_%_of_strain_under_uniaxial_stress": {"[1 1 0], [1 0 -1], [0 1 1]": {"HSE06": 76, "DD-r²SCAN": 78, "r²SCAN": 76}, "[1 -1 0], [0 1 -1], [1 0 1]": {"HSE06": 26, "DD-r²SCAN": 30, "r²SCAN": 29}}}}], "levels": [{"transition": "(0/-1)", "above_the_valence_band_eV": {"HSE06": 0.21, "DD-r²SCAN": 0.26, "r²SCAN": 0.14}, "growth_of_its_distance_from_the_valence_band_meV_per_GPa": {"HSE06": -3, "DD-r²SCAN": -4, "r²SCAN": -3}, "growth_of_its_distance_from_the_conduction_band_meV_per_GPa": {"HSE06": 121, "DD-r²SCAN": 117, "r²SCAN": 114}}], "agreement_of_the_methods": "Each of the defect's volumes and slopes has 3 methods. Of the 13 that aren't close to zero, they agree on every sign, and their range is a median 4% of the largest size.", "series_in_HSE06": {"hydrostatic_pressure": {"volume_change_%": [-1.5, 0.0, 1.5], "pressure_GPa": [1.12, 0.0, -1.04], "band_gap_eV": [1.413, 1.285, 1.158], "charge_0": {"change_in_formation_energy_meV": [-138, 0, 127], "mean_distance_from_Cu_to_its_3_nearest_As_Å": [2.327, 2.337, 2.347], "mean_distance_from_O_to_its_3_nearest_Ga_Å": [1.994, 2.001, 2.009]}, "charge_-1": {"change_in_formation_energy_meV": [-142, 0, 130], "mean_distance_from_Cu_to_its_3_nearest_As_Å": [2.312, 2.321, 2.33], "mean_distance_from_O_to_its_3_nearest_Ga_Å": [1.991, 1.999, 2.007]}, "(0/-1)_above_the_valence_band_eV": [0.201, 0.205, 0.208]}, "biaxial_strain_on_(0 0 1)_unless_another_is_named": {"strain_%": [-2.0, -1.0, 0.0, 1.0, 2.0], "stress_GPa": [-2.67, -1.29, 0.0, 1.2, 2.32], "volume_change_per_unit_strain": 1.15, "band_gap_eV": [1.393, 1.343, 1.285, 1.115, 0.947], "rise_of_the_valence_top_beyond_its_mean_slope_meV": [83, 39, 0, 72, 139], "what_spin–orbit_coupling_would_add_to_that_rise_meV": [1, 0, 0, -30, -49], "charge_0": {"plane": ["(0 0 1)", "(0 0 1)", null, "(1 0 0)", "(1 0 0)"], "change_in_formation_energy_meV": [-314, -142, 0, 59, 107], "mean_distance_from_Cu_to_its_3_nearest_As_Å": [2.322, 2.329, 2.337, 2.344, 2.351], "mean_distance_from_O_to_its_3_nearest_Ga_Å": [1.99, 1.996, 2.001, 2.007, 2.014]}, "charge_-1": {"change_in_formation_energy_meV": [-326, -152, 0, 25, 39], "mean_distance_from_Cu_to_its_3_nearest_As_Å": [2.309, 2.315, 2.321, 2.328, 2.335], "mean_distance_from_O_to_its_3_nearest_Ga_Å": [1.988, 1.993, 1.999, 2.005, 2.012]}, "(0/-1)_above_the_valence_band_eV": [0.193, 0.196, 0.205, 0.171, 0.137]}, "uniaxial_stress_along_[1 1 0]_unless_another_is_named": {"strain_%": [-1.0, 0.0, 1.0], "stress_GPa": [-1.25, 0.0, 1.19], "volume_change_per_unit_strain": 0.56, "band_gap_eV": [1.271, 1.285, 1.201], "rise_of_the_valence_top_beyond_its_mean_slope_meV": [60, 0, 34], "what_spin–orbit_coupling_would_add_to_that_rise_meV": [-25, 0, -7], "charge_0": {"direction": ["[1 -1 0]", null, "[1 1 0]"], "change_in_formation_energy_meV": [-128, 0, 2], "mean_distance_from_Cu_to_its_3_nearest_As_Å": [2.33, 2.337, 2.337], "mean_distance_from_O_to_its_3_nearest_Ga_Å": [1.996, 2.001, 2.002]}, "charge_-1": {"direction": ["[1 1 0]", null, "[1 -1 0]"], "change_in_formation_energy_meV": [-139, 0, -13], "mean_distance_from_Cu_to_its_3_nearest_As_Å": [2.315, 2.321, 2.322], "mean_distance_from_O_to_its_3_nearest_Ga_Å": [1.994, 1.999, 2.0]}, "(0/-1)_above_the_valence_band_eV": [0.195, 0.205, 0.189]}}, "run_times": ["HSE06 relaxation and search for lower states of the perfect supercell, in the DFT code (256 atoms): 126 s on one H200.", "HSE06 relaxation and search for lower states, in the DFT code, 2 runs (256 atoms): 145 to 304 s each on one H200.", "HSE06 relaxations and searches for lower states under strain of the perfect supercell, in the DFT code (256 atoms): 252 s on one H100.", "HSE06 relaxations and searches for lower states under strain of the perfect supercell, in the DFT code, 4 runs (256 atoms): 242 to 463 s each on one H200.", "HSE06 relaxations and searches for lower states under strain, in the DFT code, 2 runs (256 atoms): 1,093 to 1,325 s each on one H200.", "DD-r²SCAN relaxation and search for lower states of the perfect supercell, in the DFT code (256 atoms): 180 s on one H100.", "DD-r²SCAN relaxation and search for lower states, in the DFT code, 2 runs (256 atoms): 178 to 229 s each on one H200.", "r²SCAN relaxation and search for lower states of the perfect supercell, in the DFT code (256 atoms): 332 s on 32 vCPUs (AMD EPYC).", "r²SCAN relaxation and search for lower states, in the DFT code, 2 runs (256 atoms): 690 to 1,064 s each on 32 vCPUs (AMD EPYC)."]}